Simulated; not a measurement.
{"material": "P2₁ HfZrO₄(10-2) [ferroelectric hafnia (210)] on Pnna SnWO₄(010)", "family": "junctions of semiconductors and insulators", "design": {"substrate": "SnWO4", "film": "HfZrO4 P2_1", "fit": 1}, "method": "One abrupt interface between two stoichiometric slabs in vacuum, at 0 K, with the film strained to the substrate. Indices are on the axes of each space group's standard setting. Each crystal was relaxed beforehand in r²SCAN+rVV10 in VASP. The learned potential PET-MAD ranked its faces and endings, and with D3 chose the arrangement, and but for magnetic metals and some other magnets set the film's thinning and inner displacements and each slab's far face, which DFT holds as they are. r²SCAN+rVV10 in our DFT code (PAW, 480 eV, dipole correction) relaxed up to 6 Å on each side of the interface, and the same atoms of each slab alone, for up to three pairs of endings. The values are those of the pair with the highest work of separation less the cost of its two cuts, which is the potential's less what the bare slabs gain in DFT. Band edges are those of the unstrained bulk crystals in HSE06, plus any spin–orbit shift from r²SCAN in VASP, lined up by the atoms' potentials in each slab's middle, and followed to the interface along any field there.", "check_against_measurements": {"summary": "The valence offsets were compared with published measurements on 103 pairs, whatever face was measured, and the conduction offsets on 40, many of them derived from measured gaps. They were 0.91 and 0.93 eV off (root mean square). Half of the valence offsets were within 0.38 eV, but 19 missed by over 1 eV, and the worst by 3.9 eV. Sorted afterwards, those with a face that is said to be made neutral by a partly filled plane, or with a warning of a field, did no better than predicting no change, and those with a gap of over 6 eV were about 1.2 eV off. The work and the dipole are unchecked. About a fifth of the library was added after this comparison: most of its magnets, ordered alloys and semimetals, every crystal of over 24 atoms, and those with Pr, Nd or a noble gas.", "properties": {"valence offset": {"bar": "missed, with a mean error in a change of 0.92 eV, against a bar of 0.35 and 1.76 for predicting no change", "least_change_taken_as_resolved": "0.95 eV"}, "conduction offset": {"bar": "missed, with a mean error in a change of 0.70 eV, against a bar of 0.35 and 1.42 for predicting no change", "least_change_taken_as_resolved": "0.95 eV"}}}, "warnings": ["HfZrO₄ is a small ordered cell, which stands for a crystal whose mixed atoms are usually disordered. Its gap and band edges may differ from a random one's by a few tenths of an eV.", "Nothing tests how far the two crystals would react in time, or whether this interface could be grown. Other faces, endings or oxygen contents can give very different values."], "caution": "Some of these results are doubtful; see the notes after them.", "substrate": {"formula": "SnWO4", "space_group": "Pnna", "lattice_lengths_A": [5.564, 11.667, 4.98], "face": "(010)", "cells_in_the_ending": 1, "outer_planes_before_relaxing": "Sn, O₂ at 1.2 Å, O₂ at 2.4 Å, W₂ at 2.9 Å (the cut goes through a plane of Sn₂, and leaves it partly filled, with Sn)", "on_the_relaxed_bare_face": "each element's outermost atom lies at a depth of 0.0 Å for Sn, 0.8 Å for O and 2.5 Å for W", "hse06_gap_eV": 1.78, "r2scan_rvv10_gap_without_spin_orbit_coupling_eV": 1.25, "spin_orbit_coupling_included": true, "bare_ionisation_energy_eV": 5.54, "bare_electron_affinity_eV": 3.76}, "film": {"formula": "HfZrO4", "space_group": "P2_1", "lattice_lengths_A": [5.039, 5.06, 5.247], "face": "(10-2)", "cells_in_the_ending": 1, "outer_planes_before_relaxing": "HfO, ZrO at 0.3 Å, O₃ at 0.7 Å, O₂ at 1.1 Å", "on_the_relaxed_bare_face": "each element's outermost atom lies at a depth of 0.0 Å for O, 0.7 Å for Zr and 0.9 Å for Hf", "note": "The lattice lengths are the unstrained crystal's, and the bare levels the strained film's.", "hse06_gap_eV": 5.72, "r2scan_rvv10_gap_without_spin_orbit_coupling_eV": 4.6, "spin_orbit_coupling_included": true, "bare_ionisation_energy_eV": 7.56, "bare_electron_affinity_eV": 1.84}, "fit": "1 cell of HfZrO₄(10-2) on 2 of SnWO₄(010), with [010] along [001], in 55.4 Å² and 192 atoms; the film is strained by −1.6% and −2.1% in the plane and +1.6% along its normal", "values": {"valence_offset_eV": -1.53, "conduction_offset_eV": 2.41, "work_of_separation_J_per_m2": 0.96, "shortest_distance_across_A": 2.08, "interface_dipole_eV": 0.5, "alignment": "straddling (type I), with the lower conduction edge in SnWO₄ and the higher valence edge in SnWO₄"}, "standard_errors": {}, "definitions": {"valence_offset_eV": "The film's valence edge less the substrate's.", "conduction_offset_eV": "The film's conduction edge less the substrate's.", "work_of_separation_J_per_m2": "The energy to part the interface into two relaxed slabs, with the film still strained.", "shortest_distance_across_A": "The shortest distance between an atom of the substrate and one of the film.", "interface_dipole_eV": "How far joining raises the film's levels against the substrate's, from where a common vacuum level puts them."}, "search": ["the learned potential PET-MAD, with D3's dispersion, relaxed 32 placings, and has a work of separation of 0.98 J/m² for this one", "SnWO₄ ends, before relaxing and in one cell of its face, in Sn, O₂ at 1.2 Å, O₂ at 2.4 Å, W₂ at 2.9 Å (the cut goes through a plane of Sn₂, and leaves it partly filled, with Sn)", "HfZrO₄ ends, before relaxing and in one cell of its face, in HfO, ZrO at 0.3 Å, O₃ at 0.7 Å, O₂ at 1.1 Å", "HfZrO₄'s indices are on its ordered cell's axes, and its (10-2) is the (210) face of its parent ferroelectric hafnia", "HfZrO₄ is chiral, and the search may have laid it in either hand"], "other_endings": [], "bonding": "shortest distance across 2.08 Å (Zr–O, the film's atom first); contacts within 1.17 times their covalent radii and 0.7 Å of both atoms' shortest: Zr–O 3.6 per nm² at 2.08–2.27 Å, Hf–O 3.6 per nm² at 2.11–2.24 Å, O–Sn 9.0 per nm² at 2.15–2.35 Å", "structure": {"cell_A": [[4.98, 0.0, 0.0], [0.0, 11.128, 0.0], [0.0, 0.0, 56.0]], "symbols": "Sn O O O O W W O O O O Sn Sn O O O O W W O O O O Sn Sn O O O O W W O O O O Sn Sn O O O O W W O O O O Sn Sn O O O O W W O O O O Sn Sn O O O O W W O O O O Sn Sn O O O O W W O O O O Sn Sn O O O O W W O O O O Sn Hf O Zr O O O O O O Zr O Hf Hf O Zr O O O O O O Zr O Hf Hf O Zr O O O O O O Zr O Hf Hf O Zr O O O O O O Zr O Hf Hf O Zr O O O O O O Zr O Hf Hf O Zr O O O O O O Zr O Hf Hf O Zr O O O O O O Zr O Hf Hf O Zr O O O O O O Zr O Hf", "substrate_atoms": 96, "positions_from_the_learned_potential_A": [[3.76, 3.9, 7.01], [0.46, 4.72, 7.91], [4.38, 2.09, 7.86], [2.32, 0.75, 8.99], [2.75, 3.66, 8.95], [3.7, 1.72, 9.52], [1.23, 4.56, 9.57], [4.81, 0.43, 10.1], [0.26, 3.18, 10.13], [1.99, 5.02, 11.26], [2.98, 2.25, 11.19], [3.59, 4.17, 12.43], [1.39, 1.39, 12.43], [2.98, 0.55, 13.64], [2.0, 3.33, 13.64], [4.98, 4.86, 14.78], [0.0, 2.08, 14.78], [1.24, 3.68, 15.34], [3.73, 0.89, 15.34], [2.49, 4.86, 15.9], [2.49, 2.08, 15.9], [4.49, 0.55, 17.04], [0.49, 3.33, 17.04], [3.88, 4.17, 18.26], [1.1, 1.39, 18.26], [0.49, 5.01, 19.48], [4.49, 2.23, 19.48], [2.49, 0.7, 20.62], [2.49, 3.48, 20.62], [3.73, 1.89, 21.18], [1.24, 4.67, 21.18], [0.0, 0.7, 21.73], [4.98, 3.48, 21.73], [2.0, 5.01, 22.88], [2.98, 2.23, 22.88], [3.59, 4.17, 24.09], [1.39, 1.39, 24.09], [3.12, 0.58, 25.19], [1.87, 3.48, 25.27], [0.1, 5.19, 26.83], [4.76, 2.39, 26.43], [1.24, 3.78, 27.05], [3.73, 1.03, 26.93], [2.67, 4.75, 27.5], [2.24, 1.92, 27.29], [4.23, 1.06, 28.78], [0.73, 3.31, 28.77], [2.37, 0.1, 29.69], [3.76, 9.47, 7.01], [0.46, 10.29, 7.91], [4.38, 7.65, 7.86], [2.32, 6.31, 8.99], [2.75, 9.22, 8.95], [3.7, 7.29, 9.52], [1.23, 10.12, 9.57], [4.81, 5.99, 10.1], [0.26, 8.75, 10.13], [1.99, 10.58, 11.26], [2.98, 7.81, 11.19], [3.59, 9.74, 12.43], [1.39, 6.95, 12.43], [2.98, 6.12, 13.64], [2.0, 8.9, 13.64], [4.98, 10.43, 14.78], [0.0, 7.65, 14.78], [1.24, 9.24, 15.34], [3.73, 6.46, 15.34], [2.49, 10.43, 15.9], [2.49, 7.65, 15.9], [4.49, 6.12, 17.04], [0.49, 8.9, 17.04], [3.88, 9.74, 18.26], [1.1, 6.95, 18.26], [0.49, 10.57, 19.48], [4.49, 7.79, 19.48], [2.49, 6.26, 20.62], [2.49, 9.05, 20.62], [3.73, 7.45, 21.18], [1.24, 10.23, 21.18], [0.0, 6.26, 21.73], [4.98, 9.05, 21.73], [2.0, 10.57, 22.88], [2.98, 7.79, 22.88], [3.59, 9.74, 24.09], [1.39, 6.95, 24.09], [3.12, 6.11, 25.14], [1.87, 9.08, 25.25], [0.17, 10.65, 26.76], [4.52, 8.01, 26.65], [1.3, 9.27, 27.04], [3.49, 6.59, 26.94], [2.73, 10.33, 27.43], [1.86, 7.33, 26.94], [3.39, 6.87, 28.86], [1.26, 8.79, 28.88], [4.98, 5.77, 29.77], [0.23, 7.94, 48.1], [1.39, 6.62, 48.92], [2.15, 2.45, 48.3], [1.14, 0.93, 48.99], [0.94, 4.02, 48.1], [3.42, 4.16, 47.95], [1.41, 9.52, 47.96], [3.89, 9.6, 47.85], [3.88, 1.73, 47.53], [0.1, 0.05, 47.48], [3.79, 6.9, 47.16], [2.15, 5.6, 47.37], [4.67, 3.49, 46.49], [1.38, 2.11, 46.45], [2.52, 9.23, 46.23], [1.28, 7.43, 46.38], [1.17, 10.79, 45.76], [3.65, 10.92, 45.57], [1.0, 4.94, 45.66], [3.46, 5.02, 45.47], [4.12, 8.51, 45.12], [4.72, 6.6, 45.09], [4.03, 2.41, 44.85], [2.34, 1.22, 44.81], [4.85, 10.13, 44.03], [1.66, 9.02, 44.08], [2.28, 4.76, 43.76], [1.59, 2.88, 43.74], [1.04, 6.44, 43.42], [3.54, 6.53, 43.27], [1.05, 0.52, 43.25], [3.53, 0.6, 43.1], [4.12, 4.16, 42.82], [4.78, 2.26, 42.77], [4.11, 9.09, 42.48], [2.29, 8.0, 42.48], [4.78, 5.79, 41.68], [1.62, 4.71, 41.68], [2.3, 0.4, 41.39], [1.63, 9.64, 41.33], [1.04, 2.06, 41.05], [3.54, 2.15, 40.9], [1.05, 7.27, 40.89], [3.53, 7.35, 40.74], [4.12, 10.91, 40.46], [4.78, 9.01, 40.4], [4.11, 4.71, 40.11], [2.29, 3.62, 40.11], [4.78, 1.42, 39.31], [1.62, 0.33, 39.32], [2.3, 7.15, 39.02], [1.63, 5.26, 38.97], [1.04, 8.81, 38.69], [3.54, 8.9, 38.54], [1.05, 2.89, 38.52], [3.53, 2.97, 38.37], [4.12, 6.53, 38.09], [4.78, 4.64, 38.04], [4.11, 0.33, 37.75], [2.29, 10.37, 37.75], [4.78, 8.17, 36.95], [1.62, 7.08, 36.95], [2.3, 2.77, 36.66], [1.63, 0.88, 36.6], [1.04, 4.44, 36.32], [3.54, 4.52, 36.17], [1.05, 9.64, 36.16], [3.55, 9.78, 35.99], [4.02, 2.14, 35.68], [4.82, 0.3, 35.63], [4.12, 7.16, 35.36], [2.34, 6.03, 35.39], [4.78, 3.81, 34.58], [1.39, 2.51, 34.57], [2.33, 9.5, 34.36], [1.61, 7.65, 34.25], [0.99, 10.97, 33.88], [3.5, 0.16, 33.75], [1.19, 5.17, 33.85], [3.68, 5.48, 33.68], [3.91, 8.81, 33.22], [4.97, 7.05, 33.15], [3.67, 3.05, 33.03], [2.19, 1.6, 32.94], [4.64, 10.43, 32.13], [1.16, 9.03, 31.86], [2.61, 4.82, 32.08], [1.34, 3.25, 31.7], [1.33, 6.4, 31.61], [3.78, 6.71, 31.38], [0.92, 0.8, 31.52], [3.47, 1.05, 31.28], [3.79, 4.14, 30.51], [4.87, 2.39, 30.47], [3.54, 9.62, 30.55], [2.34, 7.99, 30.52]], "relaxed_positions_A": [[3.76, 3.9, 7.01], [0.46, 4.72, 7.91], [4.38, 2.09, 7.86], [2.32, 0.75, 8.99], [2.75, 3.66, 8.95], [3.7, 1.72, 9.52], [1.23, 4.56, 9.57], [4.81, 0.43, 10.1], [0.26, 3.18, 10.13], [1.99, 5.02, 11.26], [2.98, 2.25, 11.19], [3.59, 4.17, 12.43], [1.39, 1.39, 12.43], [2.98, 0.55, 13.64], [2.0, 3.33, 13.64], [4.98, 4.86, 14.78], [0.0, 2.08, 14.78], [1.24, 3.68, 15.34], [3.73, 0.89, 15.34], [2.49, 4.86, 15.9], [2.49, 2.08, 15.9], [4.49, 0.55, 17.04], [0.49, 3.33, 17.04], [3.88, 4.17, 18.26], [1.1, 1.39, 18.26], [0.49, 5.01, 19.48], [4.49, 2.23, 19.48], [2.49, 0.7, 20.62], [2.49, 3.48, 20.62], [3.73, 1.89, 21.18], [1.24, 4.67, 21.18], [0.0, 0.7, 21.73], [4.98, 3.48, 21.73], [2.0, 5.01, 22.88], [2.98, 2.23, 22.88], [3.59, 4.17, 24.09], [1.39, 1.39, 24.09], [3.11, 0.56, 25.17], [1.88, 3.47, 25.27], [0.07, 5.16, 26.8], [4.75, 2.39, 26.43], [1.24, 3.75, 27.04], [3.73, 1.01, 26.91], [2.64, 4.76, 27.51], [2.22, 1.91, 27.26], [4.18, 1.05, 28.78], [0.74, 3.27, 28.77], [2.37, 0.12, 29.68], [3.76, 9.47, 7.01], [0.46, 10.29, 7.91], [4.38, 7.65, 7.86], [2.32, 6.31, 8.99], [2.75, 9.22, 8.95], [3.7, 7.29, 9.52], [1.23, 10.12, 9.57], [4.81, 5.99, 10.1], [0.26, 8.75, 10.13], [1.99, 10.58, 11.26], [2.98, 7.81, 11.19], [3.59, 9.74, 12.43], [1.39, 6.95, 12.43], [2.98, 6.12, 13.64], [2.0, 8.9, 13.64], [4.98, 10.43, 14.78], [0.0, 7.65, 14.78], [1.24, 9.24, 15.34], [3.73, 6.46, 15.34], [2.49, 10.43, 15.9], [2.49, 7.65, 15.9], [4.49, 6.12, 17.04], [0.49, 8.9, 17.04], [3.88, 9.74, 18.26], [1.1, 6.95, 18.26], [0.49, 10.57, 19.48], [4.49, 7.79, 19.48], [2.49, 6.26, 20.62], [2.49, 9.05, 20.62], [3.73, 7.45, 21.18], [1.24, 10.23, 21.18], [0.0, 6.26, 21.73], [4.98, 9.05, 21.73], [2.0, 10.57, 22.88], [2.98, 7.79, 22.88], [3.59, 9.74, 24.09], [1.39, 6.95, 24.09], [3.1, 6.09, 25.14], [1.87, 9.07, 25.25], [0.12, 10.63, 26.73], [4.51, 8.0, 26.63], [1.28, 9.24, 27.03], [3.48, 6.57, 26.94], [2.67, 10.33, 27.44], [1.85, 7.31, 26.91], [3.37, 6.9, 28.84], [1.23, 8.75, 28.86], [4.98, 5.78, 29.76], [0.24, 7.96, 48.11], [1.4, 6.63, 48.93], [2.16, 2.47, 48.31], [1.15, 0.95, 49.0], [0.95, 4.03, 48.12], [3.42, 4.18, 47.96], [1.42, 9.54, 47.97], [3.9, 9.61, 47.87], [3.89, 1.74, 47.54], [0.11, 0.07, 47.49], [3.8, 6.91, 47.17], [2.16, 5.61, 47.38], [4.68, 3.5, 46.5], [1.39, 2.12, 46.46], [2.53, 9.25, 46.25], [1.29, 7.45, 46.4], [1.17, 10.8, 45.77], [3.66, 10.94, 45.58], [1.01, 4.95, 45.67], [3.47, 5.03, 45.48], [4.13, 8.52, 45.14], [4.73, 6.62, 45.1], [4.04, 2.42, 44.86], [2.35, 1.23, 44.82], [4.86, 10.14, 44.05], [1.67, 9.04, 44.1], [2.29, 4.77, 43.77], [1.6, 2.9, 43.76], [1.05, 6.46, 43.43], [3.55, 6.54, 43.28], [1.06, 0.53, 43.26], [3.54, 0.62, 43.12], [4.13, 4.17, 42.84], [4.79, 2.28, 42.78], [4.12, 9.1, 42.49], [2.3, 8.01, 42.49], [4.79, 5.81, 41.69], [1.63, 4.72, 41.69], [2.3, 0.42, 41.4], [1.64, 9.65, 41.35], [1.05, 2.08, 41.06], [3.55, 2.16, 40.91], [1.06, 7.28, 40.9], [3.54, 7.36, 40.75], [4.13, 10.92, 40.47], [4.79, 9.03, 40.42], [4.12, 4.72, 40.12], [2.3, 3.63, 40.12], [4.79, 1.43, 39.33], [1.63, 0.34, 39.33], [2.3, 7.17, 39.04], [1.64, 5.27, 38.98], [1.05, 8.83, 38.7], [3.55, 8.91, 38.55], [1.06, 2.9, 38.53], [3.54, 2.99, 38.39], [4.13, 6.54, 38.11], [4.79, 4.65, 38.05], [4.12, 0.34, 37.76], [2.3, 10.38, 37.76], [4.79, 8.18, 36.96], [1.63, 7.09, 36.96], [2.3, 2.79, 36.67], [1.64, 0.89, 36.62], [1.05, 4.45, 36.33], [3.55, 4.53, 36.18], [1.06, 9.65, 36.17], [3.56, 9.79, 36.0], [4.03, 2.16, 35.69], [4.84, 0.32, 35.64], [4.13, 7.18, 35.38], [2.35, 6.05, 35.39], [4.78, 3.83, 34.59], [1.39, 2.51, 34.58], [2.34, 9.51, 34.38], [1.62, 7.66, 34.26], [0.99, 10.96, 33.89], [3.5, 0.17, 33.76], [1.2, 5.18, 33.86], [3.7, 5.5, 33.68], [3.91, 8.82, 33.23], [4.99, 7.07, 33.14], [3.67, 3.07, 33.06], [2.2, 1.61, 32.95], [4.64, 10.43, 32.13], [1.15, 9.02, 31.85], [2.63, 4.83, 32.09], [1.35, 3.26, 31.71], [1.34, 6.4, 31.59], [3.8, 6.72, 31.36], [0.91, 0.81, 31.56], [3.46, 1.07, 31.29], [3.83, 4.14, 30.53], [4.9, 2.38, 30.46], [3.53, 9.63, 30.55], [2.34, 7.99, 30.5]], "largest_force_eV_per_A": 0.025}, "notes_on_the_results": {"warnings": ["SnWO₄'s bare levels, and so the dipole, are those of its partly filled plane, and may be far from a real surface's. So may the line-up, where the crystals hardly bond.", "The joined cell has rearranged, moving an atom of Sn in SnWO₄ by 1.8 Å, and another search could end elsewhere."]}, "run_times": ["structure search with the learned potential PET-MAD and D3 (192 atoms): 407 s on 16 vCPUs (Intel Xeon).", "r²SCAN+rVV10 potentials and edges of a bulk crystal in our DFT code, 2 runs (12 to 24 atoms): 9 s each on 16 vCPUs (AMD EPYC).", "HSE06 band edges of a bulk crystal in our DFT code (24 atoms): 11 s on 60 vCPUs (AMD EPYC).", "HSE06 band edges of a bulk crystal in our DFT code (12 atoms): 15 s on 16 vCPUs (Intel Xeon).", "r²SCAN+rVV10 relaxation of a slab in our DFT code, 3 runs (96 to 192 atoms): 120 to 1,028 s each on 16 vCPUs (Intel Xeon).", "r²SCAN+rVV10 single point of a slab in our DFT code, 3 runs (96 to 192 atoms): 71 to 201 s each on 16 vCPUs (Intel Xeon)."]}